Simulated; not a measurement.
{"material": "Fm-3m MgSe(100) on P4₂/mbc PdSe(001)", "family": "junctions of semiconductors and insulators", "design": {"substrate": "PdSe", "film": "MgSe", "fit": 1}, "method": "One abrupt interface between two stoichiometric slabs in vacuum, at 0 K, with the film strained to the substrate. Indices are on the axes of each space group's standard setting. Each crystal was relaxed beforehand in r²SCAN+rVV10 in VASP. The learned potential PET-MAD ranked its faces and endings, and with D3 chose the arrangement, and but for magnetic metals and some other magnets set the film's thinning and inner displacements and each slab's far face, which DFT holds as they are. r²SCAN+rVV10 in our DFT code (PAW, 480 eV, dipole correction) relaxed up to 6 Å on each side of the interface, and the same atoms of each slab alone, for up to three pairs of endings. The values are those of the pair with the highest work of separation less the cost of its two cuts, which is the potential's less what the bare slabs gain in DFT. Band edges are those of the unstrained bulk crystals in HSE06, plus any spin–orbit shift from r²SCAN in VASP, lined up by the atoms' potentials in each slab's middle, and followed to the interface along any field there.", "check_against_measurements": {"summary": "The valence offsets were compared with published measurements on 103 pairs, whatever face was measured, and the conduction offsets on 40, many of them derived from measured gaps. They were 0.91 and 0.93 eV off (root mean square). Half of the valence offsets were within 0.38 eV, but 19 missed by over 1 eV, and the worst by 3.9 eV. Sorted afterwards, those with a face that is said to be made neutral by a partly filled plane, or with a warning of a field, did no better than predicting no change, and those with a gap of over 6 eV were about 1.2 eV off. The work and the dipole are unchecked. About a fifth of the library was added after this comparison: most of its magnets, ordered alloys and semimetals, every crystal of over 24 atoms, and those with Pr, Nd or a noble gas.", "properties": {"valence offset": {"bar": "missed, with a mean error in a change of 0.92 eV, against a bar of 0.35 and 1.76 for predicting no change", "least_change_taken_as_resolved": "0.95 eV"}, "conduction offset": {"bar": "missed, with a mean error in a change of 0.70 eV, against a bar of 0.35 and 1.42 for predicting no change", "least_change_taken_as_resolved": "0.95 eV"}}}, "known_limit": "Our DFT code often warns that a k-mesh, which is shifted off Γ, lacks the crystal's symmetry. For 107 bulk crystals with that warning, the HSE06 gaps were within 0.1 eV of VASP's. Its effect on the slabs is untested.", "warnings": ["Only those faces of PdSe that have small cells were tried, so it may have one of lower energy.", "Nothing tests how far the two crystals would react in time, or whether this interface could be grown. Other faces, endings or oxygen contents can give very different values."], "caution": "Some of these results are doubtful; see the notes after them.", "substrate": {"formula": "PdSe", "space_group": "P4_2/mbc", "lattice_lengths_A": [11.649, 11.649, 7.026], "face": "(001)", "cells_in_the_ending": 1, "outer_planes_before_relaxing": "Pd₄, Pd₄Se₈ at 1.7 Å, Se₄ at 1.9 Å (the cut goes through a plane of Pd₈, and leaves it partly filled, with Pd₄)", "on_the_relaxed_bare_face": "each element's outermost atom lies at a depth of 0.0 Å for Pd and 1.1 Å for Se", "hse06_gap_eV": 0.91, "r2scan_rvv10_gap_without_spin_orbit_coupling_eV": 0.36, "spin_orbit_coupling_included": true, "bare_ionisation_energy_eV": 5.61, "bare_electron_affinity_eV": 4.71}, "film": {"formula": "MgSe", "space_group": "Fm-3m", "lattice_lengths_A": [5.451, 5.451, 5.451], "face": "(100)", "cells_in_the_ending": 1, "outer_planes_before_relaxing": "MgSe, MgSe at 2.7 Å", "on_the_relaxed_bare_face": "each element's outermost atom lies at a depth of 0.0 Å for Se and 0.2 Å for Mg", "note": "The lattice lengths are the unstrained crystal's, and the bare levels the strained film's.", "hse06_gap_eV": 2.54, "r2scan_rvv10_gap_without_spin_orbit_coupling_eV": 2.47, "spin_orbit_coupling_included": true, "bare_ionisation_energy_eV": 5.5, "bare_electron_affinity_eV": 2.96}, "fit": "9 cells of MgSe(100) on 1 of PdSe(001), with [01-1] along [100], in 135.7 Å² and 294 atoms; the film is strained by +0.7% and +0.7% in the plane and −0.2% along its normal", "values": {"valence_offset_eV": -0.52, "conduction_offset_eV": 1.11, "work_of_separation_J_per_m2": 0.89, "shortest_distance_across_A": 2.51, "interface_dipole_eV": -0.64, "alignment": "straddling (type I), with the lower conduction edge in PdSe and the higher valence edge in PdSe"}, "standard_errors": {}, "definitions": {"valence_offset_eV": "The film's valence edge less the substrate's.", "conduction_offset_eV": "The film's conduction edge less the substrate's.", "work_of_separation_J_per_m2": "The energy to part the interface into two relaxed slabs, with the film still strained.", "shortest_distance_across_A": "The shortest distance between an atom of the substrate and one of the film.", "interface_dipole_eV": "How far joining raises the film's levels against the substrate's, from where a common vacuum level puts them."}, "search": ["the learned potential PET-MAD, with D3's dispersion, relaxed 32 placings, and has a work of separation of 0.94 J/m² for this one", "PdSe ends, before relaxing and in one cell of its face, in Pd₄, Pd₄Se₈ at 1.7 Å, Se₄ at 1.9 Å (the cut goes through a plane of Pd₈, and leaves it partly filled, with Pd₄)", "MgSe ends, before relaxing and in one cell of its face, in MgSe, MgSe at 2.7 Å"], "other_endings": [], "bonding": "shortest distance across 2.51 Å (Se–Pd, the film's atom first); contacts within 1.17 times their covalent radii and 0.7 Å of both atoms' shortest: Se–Pd 5.9 per nm² at 2.51–2.76 Å, Mg–Pd 5.9 per nm² at 2.60–3.03 Å, Mg–Se 0.7 per nm² at 2.72 Å", "structure": {"cell_A": [[11.649, 0.0, 0.0], [0.0, 11.649, 0.0], [0.0, 0.0, 56.0]], "symbols": "Pd Pd Pd Pd Se Se Se Se Pd Pd Pd Pd Se Se Se Se Se Se Se Se Pd Pd Pd Pd Pd Pd Pd Pd Se Se Se Se Pd Pd Pd Pd Se Se Se Se Se Se Se Se Pd Pd Pd Pd Pd Pd Pd Pd Se Se Se Se Pd Pd Pd Pd Se Se Se Se Se Se Se Se Pd Pd Pd Pd Pd Pd Pd Pd Se Se Se Se Pd Pd Pd Pd Se Se Se Se Se Se Se Se Pd Pd Pd Pd Pd Pd Pd Pd Se Se Se Se Pd Pd Pd Pd Se Se Se Se Se Se Se Se Pd Pd Pd Pd Pd Pd Pd Pd Se Se Se Se Pd Pd Pd Pd Se Se Se Se Se Se Se Se Pd Pd Pd Pd Pd Pd Pd Pd Se Se Se Se Pd Pd Pd Pd Se Se Se Se Se Se Se Se Pd Pd Pd Pd Mg Se Mg Se Mg Se Mg Se Mg Se Mg Se Mg Se Mg Se Mg Se Mg Se Mg Se Mg Se Mg Se Mg Se Mg Se Mg Se Mg Se Mg Se Mg Se Mg Se Mg Se Mg Se Mg Se Mg Se Mg Se Mg Se Mg Se Mg Se Mg Se Mg Se Mg Se Mg Se Mg Se Mg Se Mg Se Mg Se Mg Se Mg Se Mg Se Mg Se Mg Se Mg Se Mg Se Mg Se Mg Se Mg Se Mg Se Mg Se Mg Se Mg Se Mg Se Mg Se Mg Se Mg Se Mg Se Mg Se Mg Se Mg Se Mg Se Mg Se Mg Se Mg Se Mg Se", "substrate_atoms": 168, "positions_from_the_learned_potential_A": [[1.31, 11.26, 7.03], [10.36, 0.35, 7.02], [3.19, 8.98, 7.4], [8.45, 2.61, 7.38], [9.54, 10.09, 8.18], [2.1, 1.54, 8.18], [7.83, 4.78, 8.14], [3.82, 6.82, 8.16], [1.35, 7.05, 8.39], [7.15, 10.22, 8.47], [10.29, 4.55, 8.37], [4.48, 1.41, 8.49], [4.73, 10.58, 8.3], [10.53, 6.95, 8.12], [6.91, 1.04, 8.32], [1.12, 4.65, 8.11], [1.15, 9.5, 8.57], [10.49, 2.1, 8.57], [4.58, 3.84, 8.43], [7.07, 7.78, 8.43], [11.02, 10.09, 10.15], [0.62, 1.55, 10.15], [5.3, 7.3, 10.07], [6.36, 4.33, 10.06], [8.98, 7.45, 9.98], [2.67, 4.2, 9.97], [3.09, 9.99, 10.07], [8.55, 1.65, 10.08], [10.39, 2.06, 11.68], [1.26, 9.58, 11.68], [7.14, 7.87, 11.6], [4.52, 3.78, 11.6], [10.33, 4.51, 11.82], [4.52, 1.33, 11.78], [1.32, 7.13, 11.82], [7.12, 10.32, 11.78], [6.96, 1.12, 11.81], [1.12, 4.69, 11.78], [4.68, 10.52, 11.8], [10.53, 6.96, 11.78], [2.11, 1.28, 12.03], [9.54, 10.37, 12.03], [3.77, 7.1, 11.99], [7.88, 4.55, 11.99], [1.51, 11.12, 13.56], [10.14, 0.53, 13.56], [7.34, 6.35, 13.56], [4.31, 5.3, 13.56], [4.16, 8.95, 13.56], [7.48, 2.7, 13.56], [9.99, 8.52, 13.56], [1.66, 3.13, 13.56], [9.59, 10.37, 15.14], [2.06, 1.28, 15.14], [7.89, 4.54, 15.14], [3.76, 7.1, 15.14], [1.31, 7.14, 15.32], [7.14, 10.33, 15.32], [10.33, 4.51, 15.32], [4.51, 1.31, 15.32], [4.7, 10.52, 15.32], [10.52, 6.95, 15.32], [6.95, 1.12, 15.32], [1.12, 4.7, 15.32], [1.28, 9.59, 15.49], [10.37, 2.06, 15.49], [4.54, 3.76, 15.49], [7.1, 7.89, 15.49], [11.12, 10.14, 17.07], [0.53, 1.51, 17.07], [5.3, 7.34, 17.07], [6.35, 4.31, 17.07], [8.95, 7.48, 17.07], [2.7, 4.16, 17.07], [3.13, 9.99, 17.07], [8.52, 1.66, 17.07], [10.37, 2.06, 18.65], [1.28, 9.59, 18.65], [7.1, 7.89, 18.65], [4.54, 3.76, 18.65], [10.33, 4.51, 18.83], [4.51, 1.31, 18.83], [1.31, 7.14, 18.83], [7.14, 10.33, 18.83], [6.95, 1.12, 18.83], [1.12, 4.7, 18.83], [4.7, 10.52, 18.83], [10.52, 6.95, 18.83], [2.06, 1.28, 19.0], [9.59, 10.37, 19.0], [3.76, 7.1, 19.0], [7.89, 4.54, 19.0], [1.51, 11.12, 20.59], [10.14, 0.53, 20.59], [7.34, 6.35, 20.59], [4.31, 5.3, 20.59], [4.16, 8.95, 20.59], [7.48, 2.7, 20.59], [9.99, 8.52, 20.59], [1.66, 3.13, 20.59], [9.59, 10.37, 22.17], [2.06, 1.28, 22.17], [7.89, 4.54, 22.17], [3.76, 7.1, 22.17], [1.31, 7.14, 22.34], [7.14, 10.33, 22.34], [10.33, 4.51, 22.34], [4.51, 1.31, 22.34], [4.7, 10.52, 22.34], [10.52, 6.95, 22.34], [6.95, 1.12, 22.34], [1.12, 4.7, 22.34], [1.28, 9.59, 22.52], [10.37, 2.06, 22.52], [4.54, 3.76, 22.52], [7.1, 7.89, 22.52], [11.12, 10.14, 24.1], [0.53, 1.51, 24.1], [5.3, 7.34, 24.1], [6.35, 4.31, 24.1], [8.95, 7.48, 24.1], [2.7, 4.16, 24.1], [3.13, 9.99, 24.1], [8.52, 1.66, 24.1], [10.37, 2.05, 25.66], [1.28, 9.58, 25.69], [7.1, 7.92, 25.64], [4.55, 3.77, 25.67], [10.36, 4.48, 25.9], [4.49, 1.35, 25.84], [1.33, 7.12, 25.89], [7.13, 10.35, 25.81], [6.93, 1.13, 25.82], [1.17, 4.66, 25.95], [4.7, 10.58, 25.81], [10.55, 6.91, 25.84], [2.05, 1.32, 26.1], [9.57, 10.33, 25.98], [3.78, 7.08, 26.0], [7.9, 4.56, 25.97], [1.58, 11.1, 27.64], [10.1, 0.49, 27.52], [7.32, 6.4, 27.53], [4.36, 5.25, 27.62], [4.18, 9.0, 27.52], [7.46, 2.71, 27.53], [9.96, 8.47, 27.57], [1.68, 3.1, 27.8], [9.61, 10.34, 29.14], [2.1, 1.2, 29.35], [7.94, 4.58, 29.02], [3.68, 7.18, 29.02], [1.19, 7.18, 29.2], [7.17, 10.29, 29.21], [10.37, 4.51, 29.07], [4.57, 1.32, 29.43], [4.73, 10.5, 29.39], [10.42, 6.95, 29.38], [7.06, 1.13, 29.34], [1.13, 4.71, 29.6], [0.94, 9.6, 29.45], [10.55, 2.04, 29.34], [4.62, 3.79, 29.65], [7.12, 7.86, 29.52], [5.19, 7.02, 30.9], [6.58, 4.57, 31.1], [3.02, 8.92, 30.7], [8.67, 2.18, 30.94], [8.74, 4.59, 48.77], [6.8, 2.65, 48.98], [6.79, 2.65, 46.25], [8.73, 4.59, 46.15], [8.73, 4.59, 43.47], [6.79, 2.65, 43.47], [6.79, 2.65, 40.75], [8.73, 4.59, 40.75], [8.73, 4.59, 38.03], [6.79, 2.65, 38.03], [6.78, 2.64, 35.35], [8.71, 4.59, 35.33], [4.5, 4.44, 32.64], [6.75, 2.54, 32.63], [0.97, 4.59, 48.77], [10.68, 2.65, 48.98], [10.68, 2.65, 46.25], [0.97, 4.59, 46.15], [0.97, 4.59, 43.47], [10.67, 2.65, 43.47], [10.67, 2.65, 40.75], [0.97, 4.59, 40.75], [0.97, 4.59, 38.03], [10.67, 2.65, 38.03], [10.67, 2.67, 35.34], [0.97, 4.59, 35.26], [8.9, 4.7, 32.71], [10.59, 2.66, 32.6], [4.85, 4.59, 48.77], [2.91, 2.65, 48.98], [2.91, 2.65, 46.25], [4.85, 4.59, 46.15], [4.85, 4.59, 43.47], [2.91, 2.65, 43.47], [2.91, 2.65, 40.75], [4.85, 4.59, 40.75], [4.85, 4.59, 38.03], [2.91, 2.65, 38.03], [2.87, 2.62, 35.31], [4.86, 4.58, 35.28], [0.97, 4.59, 32.33], [2.77, 2.59, 32.66], [8.74, 0.71, 48.77], [6.8, 10.41, 48.98], [6.79, 10.42, 46.25], [8.73, 0.71, 46.15], [8.73, 0.71, 43.47], [6.79, 10.42, 43.47], [6.79, 10.42, 40.75], [8.73, 0.71, 40.75], [8.73, 0.71, 38.03], [6.79, 10.42, 38.03], [6.79, 10.44, 35.31], [8.74, 0.72, 35.38], [4.8, 0.74, 32.34], [6.81, 10.41, 32.61], [0.97, 0.71, 48.77], [10.68, 10.41, 48.98], [10.68, 10.42, 46.25], [0.97, 0.71, 46.15], [0.97, 0.71, 43.47], [10.67, 10.42, 43.47], [10.67, 10.42, 40.75], [0.97, 0.71, 40.75], [0.97, 0.71, 38.03], [10.67, 10.42, 38.03], [10.7, 10.39, 35.31], [0.92, 0.7, 35.3], [8.76, 0.44, 32.83], [10.72, 10.39, 32.61], [4.85, 0.71, 48.77], [2.91, 10.41, 48.98], [2.91, 10.42, 46.25], [4.85, 0.71, 46.15], [4.85, 0.71, 43.47], [2.91, 10.42, 43.47], [2.91, 10.42, 40.75], [4.85, 0.71, 40.75], [4.85, 0.71, 38.03], [2.91, 10.42, 38.03], [2.89, 10.46, 35.36], [4.84, 0.71, 35.28], [0.87, 0.75, 32.49], [2.85, 10.56, 32.62], [8.74, 8.47, 48.77], [6.8, 6.53, 48.98], [6.79, 6.54, 46.25], [8.73, 8.47, 46.15], [8.73, 8.48, 43.47], [6.79, 6.54, 43.47], [6.79, 6.54, 40.75], [8.73, 8.48, 40.75], [8.73, 8.48, 38.03], [6.79, 6.54, 38.03], [6.77, 6.52, 35.36], [8.73, 8.47, 35.31], [4.85, 8.77, 32.84], [6.95, 6.59, 32.67], [0.97, 8.47, 48.77], [10.68, 6.53, 48.98], [10.68, 6.54, 46.25], [0.97, 8.47, 46.15], [0.97, 8.48, 43.47], [10.67, 6.54, 43.47], [10.67, 6.54, 40.75], [0.97, 8.48, 40.75], [0.97, 8.48, 38.03], [10.67, 6.54, 38.03], [10.71, 6.54, 35.33], [1.03, 8.47, 35.31], [8.81, 8.49, 32.57], [10.76, 6.55, 32.68], [4.85, 8.47, 48.77], [2.91, 6.53, 48.98], [2.91, 6.54, 46.25], [4.85, 8.47, 46.15], [4.85, 8.48, 43.47], [2.91, 6.54, 43.47], [2.91, 6.54, 40.75], [4.85, 8.48, 40.75], [4.85, 8.48, 38.03], [2.91, 6.54, 38.03], [2.92, 6.52, 35.32], [4.85, 8.47, 35.38], [0.93, 8.49, 32.62], [3.01, 6.59, 32.55]], "relaxed_positions_A": [[1.31, 11.26, 7.03], [10.36, 0.35, 7.02], [3.19, 8.98, 7.4], [8.45, 2.61, 7.38], [9.54, 10.09, 8.18], [2.1, 1.54, 8.18], [7.83, 4.78, 8.14], [3.82, 6.82, 8.16], [1.35, 7.05, 8.39], [7.15, 10.22, 8.47], [10.29, 4.55, 8.37], [4.48, 1.41, 8.49], [4.73, 10.58, 8.3], [10.53, 6.95, 8.12], [6.91, 1.04, 8.32], [1.12, 4.65, 8.11], [1.15, 9.5, 8.57], [10.49, 2.1, 8.57], [4.58, 3.84, 8.43], [7.07, 7.78, 8.43], [11.02, 10.09, 10.15], [0.62, 1.55, 10.15], [5.3, 7.3, 10.07], [6.36, 4.33, 10.06], [8.98, 7.45, 9.98], [2.67, 4.2, 9.97], [3.09, 9.99, 10.07], [8.55, 1.65, 10.08], [10.39, 2.06, 11.68], [1.26, 9.58, 11.68], [7.14, 7.87, 11.6], [4.52, 3.78, 11.6], [10.33, 4.51, 11.82], [4.52, 1.33, 11.78], [1.32, 7.13, 11.82], [7.12, 10.32, 11.78], [6.96, 1.12, 11.81], [1.12, 4.69, 11.78], [4.68, 10.52, 11.8], [10.53, 6.96, 11.78], [2.11, 1.28, 12.03], [9.54, 10.37, 12.03], [3.77, 7.1, 11.99], [7.88, 4.55, 11.99], [1.51, 11.12, 13.56], [10.14, 0.53, 13.56], [7.34, 6.35, 13.56], [4.31, 5.3, 13.56], [4.16, 8.95, 13.56], [7.48, 2.7, 13.56], [9.99, 8.52, 13.56], [1.66, 3.13, 13.56], [9.59, 10.37, 15.14], [2.06, 1.28, 15.14], [7.89, 4.54, 15.14], [3.76, 7.1, 15.14], [1.31, 7.14, 15.32], [7.14, 10.33, 15.32], [10.33, 4.51, 15.32], [4.51, 1.31, 15.32], [4.7, 10.52, 15.32], [10.52, 6.95, 15.32], [6.95, 1.12, 15.32], [1.12, 4.7, 15.32], [1.28, 9.59, 15.49], [10.37, 2.06, 15.49], [4.54, 3.76, 15.49], [7.1, 7.89, 15.49], [11.12, 10.14, 17.07], [0.53, 1.51, 17.07], [5.3, 7.34, 17.07], [6.35, 4.31, 17.07], [8.95, 7.48, 17.07], [2.7, 4.16, 17.07], [3.13, 9.99, 17.07], [8.52, 1.66, 17.07], [10.37, 2.06, 18.65], [1.28, 9.59, 18.65], [7.1, 7.89, 18.65], [4.54, 3.76, 18.65], [10.33, 4.51, 18.83], [4.51, 1.31, 18.83], [1.31, 7.14, 18.83], [7.14, 10.33, 18.83], [6.95, 1.12, 18.83], [1.12, 4.7, 18.83], [4.7, 10.52, 18.83], [10.52, 6.95, 18.83], [2.06, 1.28, 19.0], [9.59, 10.37, 19.0], [3.76, 7.1, 19.0], [7.89, 4.54, 19.0], [1.51, 11.12, 20.59], [10.14, 0.53, 20.59], [7.34, 6.35, 20.59], [4.31, 5.3, 20.59], [4.16, 8.95, 20.59], [7.48, 2.7, 20.59], [9.99, 8.52, 20.59], [1.66, 3.13, 20.59], [9.59, 10.37, 22.17], [2.06, 1.28, 22.17], [7.89, 4.54, 22.17], [3.76, 7.1, 22.17], [1.31, 7.14, 22.34], [7.14, 10.33, 22.34], [10.33, 4.51, 22.34], [4.51, 1.31, 22.34], [4.7, 10.52, 22.34], [10.52, 6.95, 22.34], [6.95, 1.12, 22.34], [1.12, 4.7, 22.34], [1.28, 9.59, 22.52], [10.37, 2.06, 22.52], [4.54, 3.76, 22.52], [7.1, 7.89, 22.52], [11.12, 10.14, 24.1], [0.53, 1.51, 24.1], [5.3, 7.34, 24.1], [6.35, 4.31, 24.1], [8.95, 7.48, 24.1], [2.7, 4.16, 24.1], [3.13, 9.99, 24.1], [8.52, 1.66, 24.1], [10.37, 2.06, 25.67], [1.28, 9.58, 25.68], [7.09, 7.93, 25.64], [4.55, 3.79, 25.68], [10.37, 4.5, 25.9], [4.51, 1.36, 25.88], [1.32, 7.12, 25.88], [7.13, 10.35, 25.85], [6.94, 1.13, 25.83], [1.16, 4.67, 25.95], [4.7, 10.58, 25.84], [10.53, 6.93, 25.86], [2.07, 1.33, 26.11], [9.58, 10.33, 26.01], [3.76, 7.12, 26.02], [7.91, 4.58, 25.96], [1.61, 11.1, 27.64], [10.08, 0.5, 27.57], [7.28, 6.41, 27.52], [4.35, 5.29, 27.62], [4.12, 9.04, 27.58], [7.49, 2.73, 27.54], [10.0, 8.49, 27.61], [1.69, 3.11, 27.79], [9.61, 10.34, 29.19], [2.16, 1.21, 29.3], [7.88, 4.62, 29.0], [3.67, 7.18, 29.05], [1.16, 7.18, 29.25], [7.15, 10.27, 29.13], [10.32, 4.48, 29.15], [4.64, 1.32, 29.36], [4.74, 10.49, 29.46], [10.4, 6.93, 29.41], [7.11, 1.12, 29.33], [1.09, 4.71, 29.61], [0.94, 9.62, 29.47], [10.52, 2.02, 29.42], [4.68, 3.77, 29.62], [7.09, 7.87, 29.52], [5.18, 7.0, 30.92], [6.59, 4.48, 31.05], [2.75, 8.7, 30.9], [8.64, 2.18, 31.0], [8.72, 4.54, 48.84], [6.78, 2.6, 49.05], [6.78, 2.6, 46.32], [8.71, 4.54, 46.22], [8.71, 4.54, 43.54], [6.77, 2.6, 43.54], [6.77, 2.6, 40.82], [8.71, 4.54, 40.82], [8.71, 4.54, 38.1], [6.77, 2.6, 38.1], [6.74, 2.57, 35.4], [8.68, 4.53, 35.4], [4.52, 4.39, 32.72], [6.68, 2.49, 32.66], [0.95, 4.54, 48.84], [10.66, 2.6, 49.05], [10.66, 2.6, 46.32], [0.95, 4.54, 46.22], [0.95, 4.54, 43.54], [10.66, 2.6, 43.54], [10.66, 2.6, 40.82], [0.95, 4.54, 40.82], [0.95, 4.54, 38.1], [10.66, 2.6, 38.1], [10.65, 2.63, 35.4], [0.97, 4.54, 35.33], [8.88, 4.62, 32.78], [10.58, 2.6, 32.67], [4.84, 4.54, 48.84], [2.89, 2.6, 49.05], [2.89, 2.6, 46.32], [4.83, 4.54, 46.22], [4.83, 4.54, 43.54], [2.89, 2.6, 43.54], [2.89, 2.6, 40.82], [4.83, 4.54, 40.82], [4.83, 4.54, 38.1], [2.89, 2.6, 38.1], [2.86, 2.56, 35.35], [4.84, 4.53, 35.36], [0.94, 4.53, 32.32], [2.76, 2.54, 32.67], [8.72, 0.66, 48.84], [6.78, 10.36, 49.05], [6.78, 10.37, 46.32], [8.71, 0.66, 46.22], [8.71, 0.66, 43.54], [6.77, 10.37, 43.54], [6.77, 10.37, 40.82], [8.71, 0.66, 40.82], [8.71, 0.66, 38.1], [6.77, 10.37, 38.1], [6.77, 10.4, 35.36], [8.71, 0.68, 35.44], [4.78, 0.67, 32.15], [6.82, 10.38, 32.66], [0.95, 0.66, 48.84], [10.66, 10.36, 49.05], [10.66, 10.37, 46.32], [0.95, 0.66, 46.22], [0.95, 0.66, 43.54], [10.66, 10.37, 43.54], [10.66, 10.37, 40.82], [0.95, 0.66, 40.82], [0.95, 0.66, 38.1], [10.66, 10.37, 38.1], [10.67, 10.33, 35.38], [0.9, 0.66, 35.39], [8.78, 0.39, 32.87], [10.7, 10.34, 32.69], [4.84, 0.66, 48.84], [2.89, 10.36, 49.05], [2.89, 10.37, 46.32], [4.83, 0.66, 46.22], [4.83, 0.66, 43.54], [2.89, 10.37, 43.54], [2.89, 10.37, 40.82], [4.83, 0.66, 40.82], [4.83, 0.66, 38.1], [2.89, 10.37, 38.1], [2.88, 10.41, 35.41], [4.81, 0.65, 35.37], [0.87, 0.68, 32.64], [2.85, 10.51, 32.65], [8.72, 8.42, 48.84], [6.78, 6.48, 49.05], [6.78, 6.49, 46.32], [8.71, 8.42, 46.22], [8.71, 8.43, 43.54], [6.77, 6.49, 43.54], [6.77, 6.49, 40.82], [8.71, 8.43, 40.82], [8.71, 8.43, 38.1], [6.77, 6.49, 38.1], [6.77, 6.47, 35.4], [8.72, 8.42, 35.38], [4.86, 8.75, 32.87], [6.93, 6.53, 32.68], [0.95, 8.42, 48.84], [10.66, 6.48, 49.05], [10.66, 6.49, 46.32], [0.95, 8.42, 46.22], [0.95, 8.43, 43.54], [10.66, 6.49, 43.54], [10.66, 6.49, 40.82], [0.95, 8.43, 40.82], [0.95, 8.43, 38.1], [10.66, 6.49, 38.1], [10.69, 6.47, 35.39], [1.02, 8.42, 35.39], [8.78, 8.45, 32.63], [10.72, 6.47, 32.74], [4.84, 8.42, 48.84], [2.89, 6.48, 49.05], [2.89, 6.49, 46.32], [4.83, 8.42, 46.22], [4.83, 8.43, 43.54], [2.89, 6.49, 43.54], [2.89, 6.49, 40.82], [4.83, 8.43, 40.82], [4.83, 8.43, 38.1], [2.89, 6.49, 38.1], [2.91, 6.47, 35.37], [4.84, 8.42, 35.42], [0.83, 8.4, 32.74], [3.03, 6.53, 32.58]], "largest_force_eV_per_A": 0.039}, "notes_on_the_results": {"warnings": ["Alone, the slab of PdSe has states deep in its gap, as a face that isn't fully reconstructed does. Its bare levels, the dipole and the work may therefore be far from a real surface's, and so may the line-up where the crystals hardly bond.", "The joined cell has next to no gap in r²SCAN, so the offsets depend on how the states there are filled.", "The joined cell has rearranged, moving an atom of Pd in PdSe by 1.4 Å, and another search could end elsewhere.", "Alone, the slab of PdSe has rearranged, moving an atom of Pd by 1.3 Å. Its bare levels are that slab's, and the work is measured against it."]}, "run_times": ["structure search with the learned potential PET-MAD and D3 (294 atoms): 502 s on 16 vCPUs (Intel Xeon).", "r²SCAN+rVV10 potentials and edges of a bulk crystal in our DFT code, 2 runs (2 to 48 atoms): 5 to 15 s each on 16 vCPUs (AMD EPYC).", "HSE06 band edges of a bulk crystal in our DFT code (48 atoms): 32 s on 60 vCPUs (AMD EPYC).", "HSE06 band edges of a bulk crystal in our DFT code (2 atoms): 6 s on 16 vCPUs (AMD EPYC).", "r²SCAN+rVV10 relaxation of a slab in our DFT code, 3 runs (126 to 294 atoms): 98 to 2,383 s each on 16 vCPUs (AMD EPYC).", "r²SCAN+rVV10 single point of a slab in our DFT code, 3 runs (126 to 294 atoms): 93 to 771 s each on 16 vCPUs (Intel Xeon)."]}